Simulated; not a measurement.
{"series": "Adsorption of compounds of Mo on fluorinated anatase TiO₂(101), with 5.2 terminal F and 5.2 bridging F per nm²", "what_changes": "the ligands", "about": "These values are gathered from the members' own records, and the series may have further members that aren't given here. A pair of members is compared in the methods that have both. The methods disagree on it if two put it in opposite orders, each by more than any stated margin, and it's otherwise too close to tell if one is within that margin. Signs are counted likewise. A percentage is null where the mean size is within the margin. Agreement between methods doesn't show that they're right.", "quantities": [{"quantity": "adsorption energy, in eV", "methods_and_checks": ["Plane-wave PAW DFT, with one adsorbate in a periodic slab's cell. A learned potential proposed the poses, r²SCAN+rVV10 relaxed the best, and the other functionals took its lowest structure, which they relaxed again on metals and left as it was elsewhere, so another form may be lower in them. Each value is for the lowest structure found in which the adsorbate stays whole, counted from the clean slab and the free adsorbate, and is negative for binding. A member that reacted in every start, or in effect in its lowest structure, is missing. Reactions weren't searched for and no barrier was calculated, so a member with no remark on a lower product may be only metastable too. Members can also differ in their cell, as each one's coverage shows, and unlike surfaces in their slab's thickness and in how fully they're ended."], "members": [{"member": "MoO2Cl2", "note": "0.9 per nm²; no bond to the surface; the search also met a lower product of a reaction, at -0.57 eV in r²SCAN+rVV10; its class is unchecked against measurements", "r²SCAN+rVV10": -0.45, "rev-vdW-DF2": -0.3, "RPBE-D3": -0.43, "HSE06-D3": -0.58, "ωB97M-V": -0.44}, {"member": "MoCl5", "note": "0.9 per nm²; Mo bonded to the surface's F at 2.24 Å; its class is unchecked against measurements; its own record has a doubt", "r²SCAN+rVV10": -0.6, "rev-vdW-DF2": -0.56, "RPBE-D3": -0.56, "HSE06-D3": -0.59}, {"member": "MoF6", "note": "0.9 per nm²; no bond to the surface; its class is unchecked against measurements", "r²SCAN+rVV10": -0.32, "rev-vdW-DF2": -0.21, "RPBE-D3": -0.29, "HSE06-D3": -0.38, "ωB97M-V": -0.29}, {"member": "Mo(CO)6", "note": "0.9 per nm²; no bond to the surface; its class is unchecked against measurements; its own record has a doubt", "r²SCAN+rVV10": -0.51, "rev-vdW-DF2": -0.36, "RPBE-D3": -0.44, "HSE06-D3": -0.6}], "agreement": {"margin": 0.05, "all methods": {"on_each_member's_sign": {"agree": 4, "disagree": 0}, "on_each_pair's_order": {"agree": 3, "disagree": 0, "too_close_to_tell": 3}}, "rev-vdW-DF2 against r²SCAN+rVV10": {"on_each_member's_sign": {"agree": 4, "disagree": 0}, "on_each_pair's_order": {"agree": 6, "disagree": 0}, "mean_difference": 0.112, "mean_absolute_difference_as_percent_of_the_mean_size": 23.9, "mean_absolute_difference_in_changes_between_members_as_percent_of_their_mean_size": 41.1}, "RPBE-D3 against r²SCAN+rVV10": {"on_each_member's_sign": {"agree": 4, "disagree": 0}, "on_each_pair's_order": {"agree": 5, "disagree": 0, "too_close_to_tell": 1}, "mean_difference": 0.04, "mean_absolute_difference_as_percent_of_the_mean_size": 8.5, "mean_absolute_difference_in_changes_between_members_as_percent_of_their_mean_size": 17.8}, "HSE06-D3 against r²SCAN+rVV10": {"on_each_member's_sign": {"agree": 4, "disagree": 0}, "on_each_pair's_order": {"agree": 3, "disagree": 0, "too_close_to_tell": 3}, "mean_difference": -0.0675, "mean_absolute_difference_as_percent_of_the_mean_size": 15.4, "mean_absolute_difference_in_changes_between_members_as_percent_of_their_mean_size": 50.0}, "ωB97M-V against r²SCAN+rVV10": {"on_each_member's_sign": {"agree": 2, "disagree": 0}, "on_each_pair's_order": {"agree": 1, "disagree": 0}, "mean_difference": 0.02, "mean_absolute_difference_as_percent_of_the_mean_size": 5.2, "mean_absolute_difference_in_changes_between_members_as_percent_of_their_mean_size": 15.4}}}]}